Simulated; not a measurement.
{"series": "Ordered monolayers: R = dodecyl; bare Al(111); 3.63 molecules per nm²", "what_changes": "the head", "about": "These values are gathered from the members' own records, and the series may have further members that aren't given here. A pair of members is compared in the methods that have both. The methods disagree on it if two put it in opposite orders, each by more than any stated margin, and it's otherwise too close to tell if one is within that margin. Signs are counted likewise. A percentage is null where the mean size is within the margin. Agreement between methods doesn't show that they're right.", "quantities": [{"quantity": "the energy of the equation, per molecule, in eV", "methods_and_checks": ["Plane-wave PAW DFT in VASP 6.6.1, at 0 K with no vibrations. rev-vdW-DF2 relaxed the structures, and r²SCAN+rVV10, optB88-vdW and BEEF-vdW are single points on those. This slab is thin: in single points with six more planes, three layers bound 0.05 to 0.14 eV (3 to 4%) more weakly, and their changes of work function were up to 0.1 eV (8%) more negative. These calculations missed our marks against measured monolayers, as their changes of work function are off by 69 to 87%, mostly too negative, and their energies are unchecked. A second, harder search of 55 random layers found a packing over 0.1 eV lower for 3 of them, by up to 0.3 eV (16%). It moved their changes of work function, which depend strongly on the packing, by about 0.14 eV (12%) on average, and by up to 1.6 eV."], "members": [{"member": "R–COOH → RCOO* + ½ H₂", "rev-vdW-DF2": -2.72, "r²SCAN+rVV10": -2.69, "optB88-vdW": -3.25, "BEEF-vdW": -2.41}, {"member": "R–C≡CH → RCC* + ½ H₂", "rev-vdW-DF2": -1.47, "r²SCAN+rVV10": -1.46, "optB88-vdW": -1.9, "BEEF-vdW": -1.18}, {"member": "R–NH₂ → RNH₂*", "rev-vdW-DF2": -1.68, "r²SCAN+rVV10": -1.66, "optB88-vdW": -2.06, "BEEF-vdW": -1.31}, {"member": "R–OH → RO* + ½ H₂", "rev-vdW-DF2": -2.03, "r²SCAN+rVV10": -1.94, "optB88-vdW": -2.5, "BEEF-vdW": -1.74}, {"member": "R–PO(OH)₂ → RPO₃* + H₂", "rev-vdW-DF2": -4.12, "r²SCAN+rVV10": -4.21, "optB88-vdW": -4.72, "BEEF-vdW": -3.84}, {"member": "R–PO(OH)₂ → RPO₃H* + ½ H₂", "rev-vdW-DF2": -3.45, "r²SCAN+rVV10": -3.44, "optB88-vdW": -4.02, "BEEF-vdW": -2.98}, {"member": "R–SH → RS* + ½ H₂", "rev-vdW-DF2": -2.17, "r²SCAN+rVV10": -2.11, "optB88-vdW": -2.58, "BEEF-vdW": -1.88}, {"member": "R–SO₃H → RSO₃* + ½ H₂", "rev-vdW-DF2": -3.06, "r²SCAN+rVV10": -3.07, "optB88-vdW": -3.62, "BEEF-vdW": -2.85}], "agreement": {"margin": 0.1, "all methods": {"on_each_member's_sign": {"agree": 8, "disagree": 0}, "on_each_pair's_order": {"agree": 27, "disagree": 0, "too_close_to_tell": 1}}, "r²SCAN+rVV10 against rev-vdW-DF2": {"on_each_member's_sign": {"agree": 8, "disagree": 0}, "on_each_pair's_order": {"agree": 28, "disagree": 0}, "mean_difference": 0.015, "mean_absolute_difference_as_percent_of_the_mean_size": 1.5, "mean_absolute_difference_in_changes_between_members_as_percent_of_their_mean_size": 5.4}, "optB88-vdW against rev-vdW-DF2": {"on_each_member's_sign": {"agree": 8, "disagree": 0}, "on_each_pair's_order": {"agree": 27, "disagree": 0, "too_close_to_tell": 1}, "mean_difference": -0.494, "mean_absolute_difference_as_percent_of_the_mean_size": 19.1, "mean_absolute_difference_in_changes_between_members_as_percent_of_their_mean_size": 9.0}, "BEEF-vdW against rev-vdW-DF2": {"on_each_member's_sign": {"agree": 8, "disagree": 0}, "on_each_pair's_order": {"agree": 28, "disagree": 0}, "mean_difference": 0.314, "mean_absolute_difference_as_percent_of_the_mean_size": 12.1, "mean_absolute_difference_in_changes_between_members_as_percent_of_their_mean_size": 7.5}}}, {"quantity": "the change of work function, in eV", "methods_and_checks": ["Plane-wave PAW DFT in VASP 6.6.1, at 0 K with no vibrations. rev-vdW-DF2 relaxed the structures, and r²SCAN+rVV10, optB88-vdW and BEEF-vdW are single points on those. This slab is thin: in single points with six more planes, three layers bound 0.05 to 0.14 eV (3 to 4%) more weakly, and their changes of work function were up to 0.1 eV (8%) more negative. These calculations missed our marks against measured monolayers, as their changes of work function are off by 69 to 87%, mostly too negative, and their energies are unchecked. A second, harder search of 55 random layers found a packing over 0.1 eV lower for 3 of them, by up to 0.3 eV (16%). It moved their changes of work function, which depend strongly on the packing, by about 0.14 eV (12%) on average, and by up to 1.6 eV."], "members": [{"member": "R–COOH → RCOO* + ½ H₂", "rev-vdW-DF2": -1.49, "r²SCAN+rVV10": -1.62, "optB88-vdW": -1.45, "BEEF-vdW": -1.42}, {"member": "R–C≡CH → RCC* + ½ H₂", "rev-vdW-DF2": -1.2, "r²SCAN+rVV10": -1.31, "optB88-vdW": -1.16, "BEEF-vdW": -1.15}, {"member": "R–NH₂ → RNH₂*", "rev-vdW-DF2": -2.37, "r²SCAN+rVV10": -2.52, "optB88-vdW": -2.37, "BEEF-vdW": -2.41}, {"member": "R–OH → RO* + ½ H₂", "rev-vdW-DF2": -1.38, "r²SCAN+rVV10": -1.46, "optB88-vdW": -1.36, "BEEF-vdW": -1.33}, {"member": "R–PO(OH)₂ → RPO₃* + H₂", "rev-vdW-DF2": -1.17, "r²SCAN+rVV10": -1.25, "optB88-vdW": -1.11, "BEEF-vdW": -1.04}, {"member": "R–PO(OH)₂ → RPO₃H* + ½ H₂", "rev-vdW-DF2": -1.7, "r²SCAN+rVV10": -1.8, "optB88-vdW": -1.66, "BEEF-vdW": -1.63}, {"member": "R–SH → RS* + ½ H₂", "rev-vdW-DF2": -0.85, "r²SCAN+rVV10": -0.93, "optB88-vdW": -0.8, "BEEF-vdW": -0.78}, {"member": "R–SO₃H → RSO₃* + ½ H₂", "rev-vdW-DF2": -1.1, "r²SCAN+rVV10": -1.18, "optB88-vdW": -1.06, "BEEF-vdW": -1.01}], "agreement": {"margin": 0.3, "all methods": {"on_each_member's_sign": {"agree": 8, "disagree": 0}, "on_each_pair's_order": {"agree": 16, "disagree": 0, "too_close_to_tell": 12}}, "r²SCAN+rVV10 against rev-vdW-DF2": {"on_each_member's_sign": {"agree": 8, "disagree": 0}, "on_each_pair's_order": {"agree": 18, "disagree": 0, "too_close_to_tell": 10}, "mean_difference": -0.101, "mean_absolute_difference_as_percent_of_the_mean_size": 7.2, "mean_absolute_difference_in_changes_between_members_as_percent_of_their_mean_size": 5.8}, "optB88-vdW against rev-vdW-DF2": {"on_each_member's_sign": {"agree": 8, "disagree": 0}, "on_each_pair's_order": {"agree": 17, "disagree": 0, "too_close_to_tell": 11}, "mean_difference": 0.0362, "mean_absolute_difference_as_percent_of_the_mean_size": 2.6, "mean_absolute_difference_in_changes_between_members_as_percent_of_their_mean_size": 3.9}, "BEEF-vdW against rev-vdW-DF2": {"on_each_member's_sign": {"agree": 8, "disagree": 0}, "on_each_pair's_order": {"agree": 16, "disagree": 0, "too_close_to_tell": 12}, "mean_difference": 0.0612, "mean_absolute_difference_as_percent_of_the_mean_size": 5.1, "mean_absolute_difference_in_changes_between_members_as_percent_of_their_mean_size": 9.8}}}]}